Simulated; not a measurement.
{"film": "amorphous InGaZnO₄ (cooled at 3 K/ps)", "defect": "an oxygen vacancy", "series": "Oxygen vacancies in amorphous InGaZnO₄ (cooled at 3 K/ps), from site to site", "method": "Plane-wave PAW DFT in our DFT code, at the one k-point (¼, ¼, ¼) and at the film's own fixed lattice. r²SCAN found the structures, with the middle of a smooth cutoff at 330 eV in the searches and then at 540 eV. HSE06, DD-PBE0 and HISS are single points at those structures, at 510 eV. DD-PBE0 has 1/ε∞ = 0.275 of exact exchange, by the film's calculated ε∞, and HISS is a double range-separated hybrid. An even number of electrons was relaxed without spin, and then tested for a lower magnetic state in r²SCAN, but in the hybrids only at saddles with a narrow gap. \"HSE06, relaxed\" is no single point, but has each structure converged again in HSE06. At each charge DFT relaxed starting structures about the site, and for a full shell that stayed there a learned potential proposed more. The lowest form at the site was taken, which needn't be the lowest in the cell. Where hops were searched, it then settled, step by step, into any lower minimum that it reaches with its electrons kept, either over less than 0.2 eV or, if that minimum is no hop away, by a way no higher than its lowest hop. Values are for the settled form unless they say otherwise. A vacancy lies at that O site of the perfect film which is left over when all O are matched to those by the least movement, so it can move while trapped electrons stay on some of the same metals. An ionised one often settles at another site, and its main level then includes that move. Annealing, which wasn't done, would let an ionised one find lower sites and the glass close up further about it, and so raise its levels. A hop moves an O or H by over 1.5 Å to another site, or changes what an H is bonded to. It keeps any trapped electrons at every minimum and saddle on its way, and in r²SCAN has a barrier back of at least 0.15 eV. Its barrier is r²SCAN's highest saddle over the start, with no zero-point energy or correction for images. Where it has several, those within 0.1 eV of that one were tested too, and some lower ones, as where its prefactor is large. Its rate adds the waiting time over any of them that lengthens the wait by a quarter or more in some method. An untested one may still be the slowest. A rate is along that one way, and counts no time in any minimum but the start. A hop's end may fall further. A single hop may be undone, so these aren't the activation energies of diffusion. Climbing-image nudged elastic bands (NEBs) ran towards the likeliest neighbouring minima. A saddle was sought at each hump, and any that converged was relaxed down both sides, until saddles, or NEBs with no hump, joined the two ends, or a few rounds had run. The lowest hops found are given, with each sort of end in turn. Rates are from harmonic transition-state theory with quantum modes and no thermal expansion, times Skodje and Truhlar's tunnelling factor for a parabolic barrier. A prefactor is one saddle's rate divided by exp(−barrier/kT), so it includes the zero-point energy, which the barrier leaves out. Every method's rate has r²SCAN's prefactor, in which any other mode within 15 cm⁻¹ of zero counts as 15. The modes are the whole cell's, at the lower cutoff. Structures and charges are r²SCAN's. In, Ga and Zn count as bonded to O within 2.65, 2.35 and 2.5 Å, and to H within 2.45, 2.2 and 2.25. A bond to O is broken or made if it passes that by 0.15 Å on both sides. Coordinates are in Å from the O, the vacant site, the H or the middle of two H.", "film's_making": "The film is modelled by 8 cubic, periodic and stoichiometric cells of 168 atoms, with no surface and no hydrogen of their own. A learned potential cooled each from a melt, at 3 K/ps from 1,900 to 700 K, at no pressure. r²SCAN relaxed the cells to zero pressure, though a cube keeps a shear stress of about 1 GPa, and aged them: it put a vacancy (neutral, and +2) or a proton at each O, or a hydride beside each metal atom, relaxed, undid that and relaxed again, and kept any form that was over 0.04 eV lower with no O–O or metal–metal bond. A wider search can still find lower ones. A sputtered or ALD film isn't made so, and its structure may differ.", "known_errors": "At 34 sites r²SCAN's search was repeated with twice the effort and another seed. Of their 50 lowest barriers, 37 stayed within 0.05 eV. The rest moved by a median of 24%, and three several-fold, mostly as the defect began in another form. At the full cutoff and with opposite finite differences, 12 hops' r²SCAN prefactors moved by 0.08 of a decade (root mean square; 20%), but the harmonic approximation itself wasn't tested. Converged again in cells eight times as large, in r²SCAN at the lower cutoff, 61 barriers moved by 0.10 eV (root mean square; 12% of their mean), and most where the defect rearranges the film widely. Nine more had saddles whose filled level lay over r²SCAN's conduction edge or within 0.3 eV of it, and at least four of those ionised. Even with their electrons kept at the defect, the nine fell by 25% on average (17% in HSE06 at those structures), and two by over 75%. At the same structures, 31 r²SCAN barriers differed in VASP by 0.05 eV (root mean square; 6%). Against the RPA at the same structures, 36 barriers of defects with H were on average 12% lower in r²SCAN, and 7 to 8% in HSE06 and DD-PBE0, while HISS's scattered by 12%. For 24 of bare vacancies, the root mean square difference was 5% in HSE06 and DD-PBE0, 10% in r²SCAN and 14% in HISS. ", "lab_check": "We found no measured barrier or rate that is known to be this defect's, so these values are unchecked. Models of films' anneals and transistors' drift that were built on like calculations have missed their tests against measurements.", "cell": {"atoms": "In24 Ga24 Zn24 O96", "side_Å": 12.8, "film's_density_g/cm³": 5.88}, "site": "cell 8, site 120 (InGaZn2), an O that was chosen at random, apart from its cell's others", "charges": [{"charge": "+2", "start": {"vacant_O_site_in_the_perfect_film": {"its_metals_(and_how_many_O_each_has)": "Ga at 1.81 Å (4 O), Zn at 1.97 Å (4 O), In at 2.14 Å (6 O), Zn at 2.19 Å (5 O)", "Bader_charge_e": -1.31, "electron's_potential_energy_over_the_mean_at_O_eV": 0.01}}, "search": "10 relaxations at neighbouring places, 24 NEBs and 27 saddles", "hops": [{"hop": "the vacancy moves", "saddles_on_the_way": 1, "film's_change": {"furthest_move": "O by 1.99 Å", "move_over_0.5_Å": "4 O and 1 Zn", "bonds_broken": "1 In–O, 1 Ga–O and 1 Zn–O", "bonds_made": "2 Zn–O"}, "saddle": {"its_unstable_mode_moves_most": "O", "moving_O's_metals": "Ga at 1.80 Å (4 O), In at 2.02 Å (5 O)", "atoms_within_3.5_Å_of_the_moving_O_xyz": "O 0.00 0.00 0.00; Ga -0.94 -1.35 -0.73; In -0.61 0.98 1.66; O 0.01 2.57 0.18; Zn 1.81 1.86 -0.93; O 0.39 -2.58 -0.96; Zn 2.04 -1.57 -1.04; O 2.07 0.24 -2.01; O -0.31 -0.99 2.71; O -2.55 -1.75 0.19; Ga 1.32 -1.76 2.19; Zn -1.44 2.50 -1.17; O -1.94 -1.36 -2.29; O -0.98 1.65 -2.79; O 2.58 -2.14 0.95", "imaginary_wavenumber_cm⁻¹": 61}, "end": {"metals_about_the_emptied_site": "InGaZn"}, "end_over_the_start_eV": {"r²SCAN": -0.44, "HSE06": -0.5, "DD-PBE0": -0.53, "HISS": -0.64, "HSE06, relaxed": -0.51}, "barrier_eV": {"r²SCAN": 0.2, "HSE06": 0.19, "DD-PBE0": 0.19, "HISS": 0.18, "HSE06, relaxed": 0.19}, "barrier's_range_across_methods": {"eV": 0.03, "percent_of_their_mean": 13}, "zero-point_change_eV": -0.01, "rates": {"100 °C": {"prefactor_THz": 6.6, "log10_of_the_rate_per_second": {"r²SCAN": 10.1, "HSE06": 10.2, "DD-PBE0": 10.3, "HISS": 10.4, "HSE06, relaxed": 10.2}, "range_in_decades": 0.3}, "250 °C": {"prefactor_THz": 6.8, "log10_of_the_rate_per_second": {"r²SCAN": 10.9, "HSE06": 11.0, "DD-PBE0": 11.0, "HISS": 11.1, "HSE06, relaxed": 11.0}, "range_in_decades": 0.2}, "400 °C": {"prefactor_THz": 7.0, "log10_of_the_rate_per_second": {"r²SCAN": 11.3, "HSE06": 11.4, "DD-PBE0": 11.4, "HISS": 11.5, "HSE06, relaxed": 11.4}, "range_in_decades": 0.2}}}, {"hop": "the vacancy moves", "saddles_on_the_way": 1, "film's_change": {"furthest_move": "O by 1.98 Å", "move_over_0.5_Å": "5 O and 2 Zn", "bonds_broken": "2 In–O, 1 Ga–O and 2 Zn–O", "bonds_made": "2 In–O and 4 Zn–O"}, "saddle": {"its_unstable_mode_moves_most": "O", "moving_O's_metals": "Ga at 1.80 Å (4 O), Zn at 1.91 Å (4 O), In at 2.31 Å (6 O)", "atoms_within_3.5_Å_of_the_moving_O_xyz": "O 0.00 0.00 0.00; Ga 1.25 -0.28 -1.26; Zn -1.67 0.64 0.67; In 1.14 1.68 1.11; O -0.01 -0.29 -2.69; O 2.66 0.67 -0.12; O 1.58 -0.13 2.26; O -1.63 -0.76 2.19; O -0.86 2.17 1.65; In -1.35 -2.38 0.93; O 2.37 -1.62 -1.69; O -3.37 0.73 -0.20; In -1.82 -1.27 -2.69", "imaginary_wavenumber_cm⁻¹": 72}, "end": {"metals_about_the_emptied_site": "In2GaZn"}, "end_over_the_start_eV": {"r²SCAN": 0.25, "HSE06": 0.22, "DD-PBE0": 0.21, "HISS": 0.16, "HSE06, relaxed": 0.22}, "barrier_eV": {"r²SCAN": 0.49, "HSE06": 0.56, "DD-PBE0": 0.58, "HISS": 0.65, "HSE06, relaxed": 0.57}, "barrier's_range_across_methods": {"eV": 0.16, "percent_of_their_mean": 28}, "zero-point_change_eV": -0.04, "rates": {"100 °C": {"prefactor_THz": 4.3, "log10_of_the_rate_per_second": {"r²SCAN": 6.0, "HSE06": 5.1, "DD-PBE0": 4.9, "HISS": 3.9, "HSE06, relaxed": 5.0}, "range_in_decades": 2.1}, "250 °C": {"prefactor_THz": 3.7, "log10_of_the_rate_per_second": {"r²SCAN": 7.8, "HSE06": 7.2, "DD-PBE0": 7.0, "HISS": 6.3, "HSE06, relaxed": 7.1}, "range_in_decades": 1.5}, "400 °C": {"prefactor_THz": 3.5, "log10_of_the_rate_per_second": {"r²SCAN": 8.9, "HSE06": 8.4, "DD-PBE0": 8.2, "HISS": 7.7, "HSE06, relaxed": 8.3}, "range_in_decades": 1.2}}}, {"hop": "the vacancy moves", "saddles_on_the_way": 1, "film's_change": {"furthest_move": "O by 2.20 Å", "move_over_0.5_Å": "1 O, 1 Ga and 1 Zn", "bonds_broken": "1 In–O, 1 Ga–O and 1 Zn–O", "bonds_made": "1 In–O, 2 Ga–O and 3 Zn–O"}, "saddle": {"its_unstable_mode_moves_most": "O", "moving_O's_metals": "Zn at 1.89 Å (4 O), Zn at 1.99 Å (4 O), In at 2.02 Å (5 O)", "atoms_within_3.5_Å_of_the_moving_O_xyz": "O 0.00 0.00 0.00; Zn -1.30 -1.26 0.52; Zn 0.49 1.15 -1.55; In 1.72 0.18 1.04; O -0.82 2.42 -0.85; Ga 1.26 -2.10 -1.19; O 2.24 1.64 -0.53; O -0.29 -2.79 -0.40; O 2.64 -1.31 -0.13; O 0.11 -1.74 -2.63; O -3.10 -0.95 -0.22; O 1.66 -1.71 2.26; In -1.48 2.79 0.98", "imaginary_wavenumber_cm⁻¹": 97}, "end": {"metals_about_the_emptied_site": "In2GaZn"}, "end_over_the_start_eV": {"r²SCAN": 0.84, "HSE06": 0.82, "DD-PBE0": 0.83, "HISS": 0.87, "HSE06, relaxed": 0.82}, "barrier_eV": {"r²SCAN": 1.06, "HSE06": 1.05, "DD-PBE0": 1.05, "HISS": 1.1, "HSE06, relaxed": 1.05}, "barrier's_range_across_methods": {"eV": 0.05, "percent_of_their_mean": 5}, "zero-point_change_eV": 0.0, "rates": {"100 °C": {"prefactor_THz": 0.7, "log10_of_the_rate_per_second": {"r²SCAN": -2.4, "HSE06": -2.3, "DD-PBE0": -2.4, "HISS": -2.9, "HSE06, relaxed": -2.4}, "range_in_decades": 0.7}, "250 °C": {"prefactor_THz": 0.71, "log10_of_the_rate_per_second": {"r²SCAN": 1.7, "HSE06": 1.8, "DD-PBE0": 1.7, "HISS": 1.3, "HSE06, relaxed": 1.7}, "range_in_decades": 0.5}, "400 °C": {"prefactor_THz": 0.72, "log10_of_the_rate_per_second": {"r²SCAN": 3.9, "HSE06": 4.0, "DD-PBE0": 4.0, "HISS": 3.7, "HSE06, relaxed": 4.0}, "range_in_decades": 0.4}}}]}, {"charge": "0", "start": {"vacant_O_site_in_the_perfect_film": {"its_metals_(and_how_many_O_each_has)": "Ga at 1.81 Å (4 O), Zn at 1.97 Å (4 O), In at 2.14 Å (6 O), Zn at 2.19 Å (5 O)", "Bader_charge_e": -1.31, "electron's_potential_energy_over_the_mean_at_O_eV": 0.01}, "trapped_electrons": {"of_the_highest_filled_level": "Ga with 3 O has 21% (and gains 0.75 e), Zn with 3 O has 16% (and gains 0.35 e)", "closest_of_those_metals": "Ga–Zn at 2.54 Å, against 3.38 in the perfect film"}}, "search": "11 relaxations at neighbouring places, 13 NEBs and 16 saddles", "ionising": "It can give electrons to the conduction band. In r²SCAN the lowest such way found has its top 0.82 eV over the start. That is only an upper bound, and has no rate, since the band lies well over its true edge at this k-point. That way is lower than any hop that was found at this charge, so in r²SCAN it would probably ionise first.", "hops": [{"hop": "the vacancy moves", "saddles_on_the_way": 2, "at_the_highest": "a rearrangement on the way", "film's_change": {"furthest_move": "O by 2.89 Å", "move_over_0.5_Å": "4 O, 2 Zn, 1 In and 1 Ga", "bonds_broken": "1 In–O and 6 Zn–O", "bonds_made": "2 In–O and 5 Zn–O"}, "saddle": {"its_unstable_mode_moves_most": "O", "moving_O's_metals": "Ga at 1.78 Å (3 O), Zn at 1.95 Å (4 O), Ga at 2.08 Å (6 O)", "atoms_within_3.5_Å_of_the_moving_O_xyz": "O 0.00 0.00 0.00; Ga -1.61 -0.27 -0.72; Zn 1.76 0.10 -0.85; Ga 0.79 0.22 1.91; O 2.33 -0.51 1.05; O 0.89 2.09 1.40; Zn -1.05 -2.60 -0.17; O -0.98 0.74 2.85; O 1.64 1.91 -1.83; O -3.24 0.04 0.15; Zn 1.47 2.96 -0.19; O -2.35 0.07 -2.36; O 0.61 -1.49 2.93; O 0.27 -3.22 1.03; In -1.07 2.71 1.92", "imaginary_wavenumber_cm⁻¹": 141}, "end": {"trapped_electrons": {"of_the_highest_filled_level": "Ga with 3 O has 23% (and gains 0.78 e), Zn with 3 O has 18% (and gains 0.40 e)", "closest_of_those_metals": "Ga–Zn at 2.48 Å, against 2.94 in the perfect film"}, "metals_about_the_emptied_site": "GaZn2"}, "end_over_the_start_eV": {"r²SCAN": 0.94, "HSE06": 1.06, "DD-PBE0": 1.07, "HISS": 1.12, "HSE06, relaxed": 1.06}, "barrier_eV": {"r²SCAN": 2.06, "HSE06": 2.38, "HSE06, relaxed": 2.39}, "barrier's_range_across_methods": {"eV": 0.33, "percent_of_their_mean": 14}, "zero-point_change_eV": -0.04, "notes": ["At the saddle, in DD-PBE0 and HISS, the electrons lie in the conduction band, so there is no value.", "At the saddle, in r²SCAN, HSE06 and relaxed HSE06, the highest filled level lies over the conduction edge or within 0.3 eV of it, so in a larger cell the band may take its electrons.", "At the saddle, in DD-PBE0 and HISS, two electrons are unpaired, though the structure was found without spin.", "At the saddle, the program warns of gap_may_close in DD-PBE0 and HISS."]}, {"hop": "the vacancy moves", "saddles_on_the_way": 1, "film's_change": {"furthest_move": "O by 2.42 Å", "move_over_0.5_Å": "1 O and 1 Zn", "bonds_broken": "1 Ga–O and 1 Zn–O", "bonds_made": "1 Ga–O"}, "saddle": {"its_unstable_mode_moves_most": "O", "moving_O's_metals": "Zn at 1.95 Å (4 O), In at 2.11 Å (5 O), Zn at 2.19 Å (4 O)", "atoms_within_3.5_Å_of_the_moving_O_xyz": "O 0.00 0.00 0.00; Zn -1.22 1.02 -1.14; In -0.22 -0.65 2.00; Zn 2.16 -0.33 -0.13; Ga 0.00 2.38 0.84; Ga -0.67 -2.48 -0.50; O 1.75 -1.38 1.45; O -0.66 0.18 -2.78; O -2.81 1.16 -0.05; O 2.43 -1.42 -1.76; O -2.37 -0.36 2.30", "imaginary_wavenumber_cm⁻¹": 398}, "end": {"trapped_electrons": {"of_the_highest_filled_level": "Ga with 3 O has 23% (and gains 0.85 e), Zn with 3 O has 13% (and gains 0.25 e)", "closest_of_those_metals": "Ga–Zn at 2.52 Å, against 3.06 in the perfect film"}, "metals_about_the_emptied_site": "InGaZn2"}, "end_over_the_start_eV": {"r²SCAN": 0.12, "HSE06": 0.16, "DD-PBE0": 0.16, "HISS": 0.13, "HSE06, relaxed": 0.16}, "barrier_eV": {"r²SCAN": 2.35, "HSE06": 2.59, "DD-PBE0": 2.71, "HISS": 3.1, "HSE06, relaxed": 2.59}, "barrier's_range_across_methods": {"eV": 0.75, "percent_of_their_mean": 28}, "zero-point_change_eV": -0.08, "rates": {"100 °C": {"prefactor_THz": 510.0, "log10_of_the_rate_per_second": {"HSE06": -20.2, "DD-PBE0": -21.9, "HISS": -27.2, "HSE06, relaxed": -20.3}, "range_in_decades": 6.9}, "250 °C": {"prefactor_THz": 390.0, "log10_of_the_rate_per_second": {"HSE06": -10.3, "DD-PBE0": -11.5, "HISS": -15.3, "HSE06, relaxed": -10.4}, "range_in_decades": 5.0}, "400 °C": {"prefactor_THz": 340.0, "log10_of_the_rate_per_second": {"HSE06": -4.8, "DD-PBE0": -5.7, "HISS": -8.7, "HSE06, relaxed": -4.9}, "range_in_decades": 3.8}}, "notes": ["At the saddle, in r²SCAN, the highest filled level lies over the conduction edge or within 0.3 eV of it, so in a larger cell the band may take its electrons."]}]}], "note_on_the_runs": "A run of rough relaxations has up to four, with the time of all and the steps of the longest.", "run_times": ["rough r²SCAN relaxations of a search, in our DFT code, 6 runs (167 atoms): 189 to 450 s each on 8 vCPUs (AMD EPYC, Intel Xeon).", "rough r²SCAN bands, with their saddles and descents, in our DFT code, 37 runs (167 atoms): 128 to 1,288 s each on 8 vCPUs (AMD EPYC, Intel Xeon).", "r²SCAN saddle search and single point, in our DFT code, 6 runs (167 atoms): 244 to 1,096 s each on 8 vCPUs (AMD EPYC, Intel Xeon).", "single points in HSE06, DD-PBE0, HISS, with the search for lower states, in our DFT code, 8 runs (167 atoms): 37 to 120 s each on one H200.", "HSE06 saddle search and single point, in our DFT code, 4 runs (167 atoms): 25 to 46 s each on one H200.", "r²SCAN relaxation and single point, in our DFT code, 5 runs (167 atoms): 218 to 530 s each on 8 vCPUs (AMD EPYC, Intel Xeon).", "HSE06 relaxation and single point, in our DFT code, 4 runs (167 atoms): 20 to 24 s each on one H200.", "the whole cell's rough r²SCAN force constants, by finite differences, in our DFT code, 6 runs (167 atoms): 153 to 177 s each on one H200.", "single points in HSE06, DD-PBE0, HISS, with the search for lower states, in our DFT code, 2 runs (167 atoms): 47 to 305 s each on one H100.", "HSE06 saddle search and single point, in our DFT code (167 atoms): 31 s on one H100.", "HSE06 relaxation and single point, in our DFT code (167 atoms): 22 s on one H100.", "the whole cell's rough r²SCAN force constants, by finite differences, in our DFT code (167 atoms): 216 s on one H100."]}